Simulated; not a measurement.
{"material": "amorphous Ge₄₀Si₁₄Se₂₄.₄Te₂₁.₆", "family": "chalcogenide glasses", "design": {"Ge": 40, "As": 0, "Sb": 0, "Si": 14, "Ga": 0, "chalcogens": {"Se": 53, "Te": 47}}, "nominal_atomic_percent": {"Ge": 40, "Si": 14, "Se": 24.38, "Te": 21.62}, "method": "One small cell of this glass, which a learned potential quenched from the melt. r²SCAN-D3 in the DFT code relaxed the atoms without spin, in a cell whose volume the potential had set, and HSE06 was run on the result. A gap lies between a cell's highest filled and lowest empty levels at Γ. The gap without tail states leaves about four orbitals per hundred atoms out of each band. The formation energy is from the elements' crystals, with no correction. The quench is many orders of magnitude faster than any real melt's, and the glass has no hydrogen or pores, so a deposited film may be denser or lighter. This composition may crystallise or unmix when it is really melted. In tests r²SCAN-D3 lowered the potential's resting cells by 20 to 75 meV/atom, so the potential's structures are approximate.", "check_against_measurements": "None of these values has been checked against measurements.", "atoms_in_the_cell": {"Ge": 32, "Se": 19, "Si": 11, "Te": 17}, "shows_crystalline_order": false, "formation_energy_ev_per_atom": -0.049, "r2scan_gap_ev": 0.775, "r2scan_gap_without_tail_states_ev": 1.243, "hse06_gap_ev": 1.049, "hse06_gap_without_tail_states_ev": 1.598, "relaxation": {"converged": true, "steps": 22, "energy_change_ev": -2.242, "largest_force_left_ev_per_angstrom": 0.048}, "structure_from_the_learned_potential": {"cubic_cell_side_angstrom": 13.201, "positions_angstrom": {"Ge": [[10.969, 11.575, 6.234], [4.597, 3.431, 12.027], [2.252, 3.371, 8.688], [3.421, 3.553, 2.378], [5.805, 1.536, 8.363], [2.222, 7.493, 6.831], [8.82, 4.424, 10.1], [0.17, 2.432, 3.982], [1.72, 7.285, 2.915], [6.166, 8.904, 7.755], [4.655, 3.382, 9.605], [8.56, 9.598, 8.259], [13.134, 0.256, 5.396], [4.19, 5.762, 12.628], [6.036, 12.264, 1.41], [2.625, 5.631, 1.335], [10.658, 4.352, 13.083], [2.786, 1.8, 12.103], [12.463, 7.652, 13.116], [5.429, 9.933, 11.652], [3.088, 11.226, 6.71], [6.52, 6.458, 2.606], [2.179, 1.692, 1.257], [9.771, 9.197, 2.905], [9.074, 2.482, 6.809], [6.701, 2.746, 0.067], [10.147, 0.781, 3.13], [2.68, 9.525, 8.398], [4.574, 8.764, 9.678], [6.497, 6.431, 0.079], [8.116, 4.667, 12.565], [3.181, 6.978, 10.734]], "Se": [[12.17, 5.841, 5.386], [12.954, 8.444, 2.158], [11.615, 2.502, 7.142], [9.011, 7.896, 10.022], [0.386, 8.984, 5.853], [11.165, 4.283, 10.708], [11.459, 1.996, 0.45], [5.707, 5.538, 9.269], [5.938, 7.188, 6.02], [2.47, 11.271, 0.578], [0.405, 11.808, 10.451], [4.167, 0.087, 11.084], [1.064, 2.484, 10.631], [3.364, 8.925, 3.568], [1.64, 8.52, 11.993], [12.25, 8.717, 9.327], [10.234, 11.835, 8.731], [0.403, 4.877, 0.666], [0.811, 11.814, 3.54]], "Si": [[1.982, 10.216, 4.819], [8.695, 9.453, 11.633], [11.612, 10.743, 10.195], [1.004, 9.633, 10.063], [6.972, 8.741, 13.04], [1.236, 6.07, 4.979], [11.703, 3.606, 5.151], [4.448, 11.791, 12.775], [6.635, 5.358, 7.191], [2.539, 12.788, 2.27], [0.075, 2.754, 1.565]], "Te": [[10.834, 10.331, 12.639], [5.678, 11.198, 6.561], [9.13, 5.398, 7.465], [8.253, 1.833, 9.516], [9.561, 3.364, 3.819], [5.976, 3.136, 6.15], [8.826, 12.994, 5.363], [1.36, 5.99, 8.958], [9.17, 6.586, 2.743], [9.832, 9.115, 5.848], [6.08, 3.61, 2.55], [2.077, 0.377, 7.03], [7.003, 9.824, 2.155], [2.37, 3.721, 4.878], [8.154, 0.537, 0.961], [4.687, 12.996, 3.542], [7.368, 11.382, 10.602]]}}, "structure_relaxed_by_dft": {"cubic_cell_side_angstrom": 13.201, "positions_angstrom": {"Ge": [[10.91, 11.378, 6.258], [4.609, 3.353, 11.923], [2.261, 3.131, 8.538], [3.377, 3.615, 2.371], [5.956, 1.337, 8.392], [2.217, 7.559, 6.906], [8.856, 4.341, 10.163], [0.299, 2.604, 4.096], [1.663, 7.309, 2.849], [6.436, 8.683, 7.801], [4.666, 3.149, 9.469], [8.986, 8.39, 8.306], [13.127, 0.57, 5.744], [4.265, 5.748, 12.455], [5.839, 12.354, 1.256], [2.744, 5.738, 1.234], [10.663, 4.854, 13.016], [2.733, 1.854, 12.104], [12.374, 6.929, 13.138], [5.343, 9.962, 11.585], [3.342, 11.169, 6.542], [6.14, 6.42, 2.684], [2.008, 1.741, 1.262], [9.601, 9.294, 2.697], [9.182, 2.37, 6.934], [6.68, 2.956, 0.04], [10.646, 1.056, 3.867], [2.83, 9.568, 8.317], [4.669, 8.694, 9.596], [6.444, 6.533, 0.203], [8.134, 4.922, 12.538], [3.203, 6.986, 10.598]], "Se": [[12.4, 6.016, 5.686], [12.773, 8.115, 2.087], [11.911, 2.527, 7.359], [8.773, 7.589, 10.662], [0.348, 9.104, 5.83], [11.185, 4.372, 10.691], [11.216, 2.551, 0.866], [5.737, 5.301, 9.374], [5.649, 7.004, 6.101], [2.33, 11.217, 0.623], [0.411, 11.738, 10.269], [3.864, 13.193, 11.026], [1.055, 2.375, 10.535], [3.29, 8.987, 3.4], [1.819, 8.563, 11.827], [12.219, 8.643, 9.249], [10.122, 11.739, 8.652], [0.672, 4.891, 0.262], [0.762, 11.923, 3.644]], "Si": [[1.981, 10.26, 4.772], [8.593, 9.572, 11.702], [11.58, 10.708, 10.024], [1.019, 9.57, 9.9], [6.867, 8.868, 13.104], [1.405, 6.228, 5.02], [11.971, 3.784, 5.438], [4.237, 11.748, 12.705], [6.517, 5.265, 7.244], [2.41, 12.793, 2.276], [0.041, 3.027, 1.691]], "Te": [[10.766, 10.573, 12.446], [5.925, 10.806, 6.298], [9.035, 5.588, 7.687], [8.316, 1.784, 9.693], [9.694, 3.561, 4.33], [6.186, 2.983, 6.221], [8.913, 13.173, 5.533], [1.453, 5.923, 8.92], [8.846, 6.721, 2.51], [9.533, 9.166, 5.357], [6.046, 3.588, 2.584], [2.599, 0.474, 6.882], [6.771, 9.988, 2.18], [2.54, 3.83, 4.973], [7.832, 0.647, 0.575], [4.6, 13.089, 3.461], [7.267, 11.202, 10.28]]}}, "run_times": ["a learned potential's quench at 0.5 K/ps in LAMMPS, 4 melts to a run, 4 runs (398 to 402 atoms): 4,725 to 7,957 s each on 4 vCPUs (AMD EPYC).", "a learned potential's quench of 6 small cells in LAMMPS (78 atoms): 178 s on 4 vCPUs (AMD EPYC).", "r²SCAN-D3 relaxation, 6 runs (78 to 80 atoms): 106 to 438 s each on 16 vCPUs (AMD EPYC, Intel Xeon).", "r²SCAN-D3 single point, 6 runs (78 to 80 atoms): 7 to 20 s each on 16 vCPUs (AMD EPYC, Intel Xeon).", "HSE06 single point, 6 runs (78 to 80 atoms): 25 to 78 s each on 16 vCPUs (AMD EPYC, Intel Xeon)."]}